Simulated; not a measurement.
{"reaction": "Mo(CH2CHCHCH2)2 + HI → MoH(CH2CHCHCH2)2I", "what": "Oxidative addition in the gas: the metal inserts into the I–H bond of HI.", "abbreviations": {"CH2CHCHCH2": "butadiene"}, "about": "One reaction of two uncharged molecules in the gas. The first is a precursor for atomic layer or chemical vapour deposition, a fragment of one or the product of its earlier exchanges, and the other a co-reactant, etchant, by-product or radical that it may meet. Such reactions run where doses overlap, and are only analogues of those on a surface. The reaction was listed by rule, so the same pair may react faster in another way, and its molecules may never have been made. Each is taken as a monomer, though some, such as BH3 and many of Al's, dimerise. Formulas show which atoms are joined, and no multiple bonds.", "method": {"program": "PySCF 2.15.1, in Gaussian basis sets with density fitting. Elements beyond Kr have scalar-relativistic core potentials, and lighter ones no relativity.", "search": "The learned potential OrbMol-v2 searched each molecule's shapes, conformers and spins. It sought the path from random guesses with the bonds half made, and by drawing the free molecules together, and followed each saddle down on both sides. Isomers of one complex are taken to interconvert freely.", "structures": "The lowest few forms of each molecule and the lowest path's saddles were relaxed in ωB97X-D3(BJ), in def2-TZVP with def2-SVP on C and H. So were that path's intermediates, and the reactants' complex and the deepest one where the potential binds them by over 34 kJ/mol, in one whole spin. That functional also gave the harmonic vibrations (by finite differences), the dipoles, the Mayer bond orders and the Hirshfeld charges, whose free atoms are spherical, spin-restricted Hartree–Fock ones.", "energies": "Single points on those structures in def2-TZVPD, with no counterpoise correction. ωB97M-V is the main method, and each molecule has the spin that is lowest in it. Open shells are unrestricted, and so is a singlet saddle, pair's complex or molecule with a partly filled d shell, where ωB97X-D3(BJ) finds that lower. Those states were tested for stability only in that functional, from which the others start. The d⁰ molecules of Cr, Ru and Os were tested too, unless a doubt says otherwise, but are taken as open shells only where all four functionals prefer that by 8 kJ/mol or more, since exact exchange favours it. Other singlet molecules are restricted and untested. r²SCAN has no exact exchange, and usually puts barriers too low. Spin–orbit coupling is left out, but for the levels of free O, OH and halogen atoms, which are from separate first-order PBE0 runs in our DFT code.", "thermal_terms": "Ideal gases at 1 bar, of rigid rotors with unscaled harmonic vibrations, each in one conformer. The entropy of modes under about 100 cm⁻¹ is damped by Grimme's formula. All the methods share these terms.", "rates": "Transition-state theory from the free reactants over each saddle, with Eckart's tunnelling. That is in series with their meeting, as hard spheres 5 Å across, and with the products' parting, by detailed balance with such a meeting (or for a single product, with its falling apart at kT/h). They're forward rates, in the limit of high pressure, with any complex in a steady state. An error of 10 kJ/mol changes one eightfold at 300 °C. The shared entropies' error can be tenfold too, and isn't in the spread."}, "known_errors": ["Against measurements on small molecules, ωB97M-V missed three of our five marks. Its reaction enthalpies are off by 7 kJ/mol on average (8%) in 27 cases with no transition metal, which passed, and by 20 (24%) in 14 with one, which missed. Its 16 rates of abstraction are off threefold on average, which passed. Its 12 other rates are off twentyfold, and their changes between like cases by 106%, which missed. The worst are its only two of transition metals: Ti(NMe2)4 with NH3 is ten million times too slow, for no known reason, and Fe(CO)4 with H2, which changes spin, 20,000 times too fast. Its 20 activation energies are off by 7 kJ/mol (42%), which missed. In that order CCSD(T), which lacks that Ti case, is off by 6%, 16%, elevenfold, eightfold and 21%. Four more cases have no calculated rate. Nearly all the rates are of silanes and germanes, and none is of Mo, W, Ru, Rh or Ir, nor of an exchange between centres, a silylation, an addition to an oxo or a transfer of O.", "In 47 random cases with a rate, most of them small, a separate search from other random starts gave one over ten times higher in 1 (2%), by 300,000 times, and over ten times lower in 2.", "DFT refines only the potential's lowest saddle for a stage, unless that fails. "], "molecules": {"Mo(CH2CHCHCH2)2": {"spin": "triplet", "other_spins_over_it_kJ_mol": {"singlet": {"ωB97M-V": 16.9, "PW6B95-D3(BJ)": 13.1, "PBE0-D3(BJ)": 21.9, "r²SCAN-D4": 23.2}}, "charges_e": ["Mo +0.45"], "dipole_D": 1.31, "symmetry_number": 2}, "HI": {"spin": "singlet", "reacting_bonds": ["I–H 1.61 Å, order 0.99"], "charges_e": ["I -0.06"], "dipole_D": 0.51, "symmetry_number": 1}, "MoH(CH2CHCHCH2)2I": {"spin": "singlet", "reacting_bonds": ["Mo–I 2.70 Å, order 1.03", "Mo–H 1.66 Å, order 0.86"], "charges_e": ["Mo +0.48"], "dipole_D": 4.38, "symmetry_number": 1}}, "the_parted_bond_in_the_product": "I–H 3.21 Å, order 0.00", "reaction_enthalpy_at_298_K_kJ_mol": {"ωB97M-V": -178.0, "PW6B95-D3(BJ)": -188.9, "PBE0-D3(BJ)": -180.9, "r²SCAN-D4": -184.0, "range": "10.9 kJ/mol, 6% of their mean size", "signs": "agree"}, "of_which_zero_point_kJ_mol": 21.5, "reaction_entropy_at_298_K_J_mol_K": -169.6, "ωB97M-V_reaction_free_energy_at_1_bar_kJ_mol": {"100 °C": -114.6, "200 °C": -97.2, "300 °C": -79.8, "400 °C": -62.3}, "paths": [{"whole_spin": "singlet", "tries": 88, "path": "The lowest found. A lower one may exist.", "stages": [{"no_barrier": "On the potential the free reactants can fall together into the product with no barrier. ωB97X-D3(BJ) single points at 25 places on that approach, from +70 to -163 kJ/mol over those molecules in their lowest spins, show none over 4 kJ/mol, though one between two of them wouldn't show, and that functional and basis tend to bind more than ωB97M-V does."}]}, {"whole_spin": "triplet", "tries": 208, "path": "The lowest found. A lower one may exist.", "stages": [{"imaginary_mode_cm-1": "431i", "enthalpy_over_the_free_reactants_at_298_K_kJ_mol": {"ωB97M-V": -11.7, "PW6B95-D3(BJ)": -11.7, "PBE0-D3(BJ)": -10.2, "r²SCAN-D4": -2.3, "range": "9.4 kJ/mol, 105% of their mean size", "signs": "agree"}, "of_which_zero_point_kJ_mol": 3.0, "entropy_at_298_K_J_mol_K": -128.3, "parting": ["I–H 1.62 Å, order 0.90"], "forming": ["Mo–I 2.93 Å, order 0.45", "Mo–H 2.74 Å, order 0.05"], "charge_on_the_first_reactants_atoms_e": -0.17, "spin_on_them": 1.86, "structure_Å": "Mo 0.00 0.00 0.00; C 0.34 1.75 1.33; H 1.09 1.72 2.12; H -0.65 2.07 1.66; C 0.79 2.13 0.02; H 1.84 2.36 -0.18; C -0.12 2.01 -1.06; H 0.28 2.11 -2.08; C -1.44 1.52 -0.84; H -2.04 1.31 -1.73; H -2.02 1.88 0.02; C 0.71 -1.17 1.80; H -0.01 -0.95 2.59; H 1.75 -1.13 2.13; C 0.38 -2.10 0.77; H 1.15 -2.71 0.30; C -0.91 -2.07 0.18; H -1.08 -2.67 -0.72; C -1.85 -1.09 0.60; H -2.78 -1.00 0.03; H -1.96 -0.88 1.67; I 1.58 -0.81 -2.33; H 2.47 -0.07 -1.19"}]}], "rates": {"whole_spin": "singlet", "no_saddle": "The methods enter only by the reaction's free energy, so their agreement says nothing of the rate's error.", "°C": [100, 200, 300, 400], "log10_rate_constant_cm3_per_molecule_and_s": {"hard spheres": [-9.6, -9.6, -9.5, -9.5]}, "ωB97M-V_log10_chance_per_collision": [0.0, 0.0, 0.0, 0.0], "ωB97M-V_limited_at_300_°C_by": "the reactants' meeting, so this is only a ceiling, and the need to line up can make the real rate far lower"}, "doubts": ["A single product has to lose its energy in collisions, so at a reactor's low pressure the rate can be far lower, or the product may fall apart in another way.", "Some of these results are doubtful; see the notes after them."], "notes_on_the_results": {"doubts": ["In ωB97X-D3(BJ) MoH(CH2CHCHCH2)2I has a triplet form at least 27 kJ/mol lower, in which a new C–H bond has formed, so it may not last.", "The rate is the singlet path's, which the reactants in their lowest spins can reach only by a change of spin. That crossing wasn't calculated, and can make it far slower.", "The triplet path, which the reactants enter with no crossing, gives a log10 rate constant of -11.9 at 300 °C in ωB97M-V, which is what would remain if they never crossed on the way in."]}, "run_times": ["search over shapes, conformers and spins, with the learned potential OrbMol-v2, 3 runs (2 to 23 atoms): 7 to 357 s each on 4 vCPUs (AMD EPYC, Intel Xeon).", "ωB97X-D3(BJ) relaxations and vibrations, and single points in four functionals, in PySCF, 2 runs (21 to 23 atoms): 2,442 to 4,423 s each on 16 vCPUs (AMD EPYC).", "ωB97X-D3(BJ) relaxations and vibrations, and single points in four functionals, in PySCF (2 atoms): 11 s on 4 vCPUs (AMD EPYC).", "search for a reaction's path, with the learned potential OrbMol-v2, 3 runs (23 atoms): 647 to 1,260 s each on 16 vCPUs (AMD EPYC, Intel Xeon).", "ωB97X-D3(BJ) single points along a path, in PySCF (23 atoms): 2,931 s on 8 vCPUs (AMD EPYC).", "ωB97X-D3(BJ) saddle search and vibrations, and single points in four functionals, in PySCF (23 atoms): 5,016 s on 8 vCPUs (AMD EPYC)."]}